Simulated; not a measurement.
{"formula": "FrTcO4", "space_group": "I4_1/amd", "property": "band gap", "method": {"name": "HSE06, without phonons or spin–orbit coupling, but for the values that name the coupling", "program": "dft"}, "notes": ["The change that spin–orbit coupling makes to the gap is from HSE06 made self-consistent with it.", "The remaining notes are on the crystal's structure and ground state.", "Nearly all the compounds of Fr from which the hull is built are copies of like elements' compounds, so a missing competing phase is likelier than usual."], "structure": {"origin_choice": 2, "cell": {"a": 5.918, "c": 15.098}, "sites": [["Fr", "4a", 0, 0.75, 0.125], ["Tc", "4b", 0, 0.25, 0.375], ["O", "16h", 0, 0.0122, 0.3102]], "relaxed_in": "r²SCAN", "starting_structure": "a guess, made by putting other elements into another crystal's structure, with its cell estimated from like compounds, by learned potentials and a fit to DFT's volumes"}, "values": {"band_gap_eV": 5.02, "gap_type": "direct", "valence_top_at": "Γ", "conduction_bottom_at": "Γ", "least_direct_gap_eV": 5.02, "band_gap_with_spin_orbit_eV": 5.02, "least_direct_gap_with_spin_orbit_eV": 5.02}, "ground_state": {"method": "r²SCAN", "program": "dft", "energy_above_hull_meV_per_atom": 0, "band_gap_eV": 3.99, "band_gap_with_spin_orbit_eV": 3.99, "magnetic_order": "none"}, "notes_on_the_results": {"notes": ["The remaining notes are on the crystal's structure and ground state.", "The crystal's relaxation began in space group I4_1/a with 12 atoms in the primitive cell, and ended within 0.03 Å of the higher symmetry of space group I4_1/amd."], "on_the_method": {"known_error": "In our tests on 35 oxides of early transition metals to which it gave over 4 eV, HSE06's gap was always wider than the measured one, mostly an edge of absorption, by 1.0 eV on average."}}, "run_times": {"this_property": ["HSE06 single point with band energies (12 atoms, 32 k-points, bands at 3 k-points): 29 s on 16 vCPUs (Intel Xeon).", "HSE06 single point (12 atoms, 16 k-points): 12 s on 16 vCPUs (Intel Xeon).", "HSE06+SOC single point (12 atoms, 16 k-points): 53 s on 32 vCPUs (AMD EPYC).", "Together these used 39 vCPU-minutes."]}}